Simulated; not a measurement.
{"series": "Adsorption of the hydrogen halides on fluorinated monoclinic HfO₂(-111), with 18.3 F per nm²", "what_changes": "the halogen", "about": "These values are gathered from the members' own records, and the series may have further members that aren't given here. A pair of members is compared in the methods that have both. The methods disagree on it if two put it in opposite orders, each by more than any stated margin, and it's otherwise too close to tell if one is within that margin. Signs are counted likewise. A percentage is null where the mean size is within the margin. Agreement between methods doesn't show that they're right.", "quantities": [{"quantity": "adsorption energy, in eV", "methods_and_checks": ["Plane-wave PAW DFT, with one adsorbate in a periodic slab's cell. A learned potential proposed the poses, r²SCAN+rVV10 relaxed the best, and the other functionals took its lowest structure, which they relaxed again on metals and left as it was elsewhere, so another form may be lower in them. Each value is for the lowest structure found in which the adsorbate stays whole, counted from the clean slab and the free adsorbate, and is negative for binding. A member that reacted in every start, or in effect in its lowest structure, is missing. Reactions weren't searched for and no barrier was calculated, so a member with no remark on a lower product may be only metastable too. Members can also differ in their cell, as each one's coverage shows, and unlike surfaces in their slab's thickness and in how fully they're ended."], "members": [{"member": "HF", "note": "0.8 per nm²; F bonded to the surface's Hf at 2.25 Å, hydrogen-bonded, with 1 Hf–F bond of the slab opened; counted from a metastable form of the clean slab; its class is unchecked against measurements", "r²SCAN+rVV10": -0.82, "rev-vdW-DF2": -0.62, "RPBE-D3": -0.36, "HSE06-D3": -0.71, "ωB97M-V": -0.73}, {"member": "HCl", "note": "0.8 per nm²; Cl bonded to the surface's Hf at 3.02 Å, hydrogen-bonded, with 1 Hf–F bond of the slab opened; counted from a metastable form of the clean slab; its class is unchecked against measurements", "r²SCAN+rVV10": -0.4, "rev-vdW-DF2": -0.28, "RPBE-D3": -0.14, "HSE06-D3": -0.42, "ωB97M-V": -0.36}, {"member": "HBr", "note": "0.8 per nm²; Br partly bonded to the surface's Hf at 3.38 Å; counted from a metastable form of the clean slab; its class is unchecked against measurements", "r²SCAN+rVV10": -0.37, "rev-vdW-DF2": -0.25, "RPBE-D3": -0.14, "HSE06-D3": -0.39, "ωB97M-V": -0.38}, {"member": "HI", "note": "0.8 per nm²; I partly bonded to the surface's Hf at 3.55 Å, with 1 Hf–F bond of the slab opened; counted from a metastable form of the clean slab; its class is unchecked against measurements", "r²SCAN+rVV10": -0.39, "rev-vdW-DF2": -0.29, "RPBE-D3": -0.21, "HSE06-D3": -0.5, "ωB97M-V": -0.39}], "agreement": {"margin": 0.05, "all methods": {"on_each_member's_sign": {"agree": 4, "disagree": 0}, "on_each_pair's_order": {"agree": 3, "disagree": 0, "too_close_to_tell": 3}}, "rev-vdW-DF2 against r²SCAN+rVV10": {"on_each_member's_sign": {"agree": 4, "disagree": 0}, "on_each_pair's_order": {"agree": 3, "disagree": 0, "too_close_to_tell": 3}, "mean_difference": 0.135, "mean_absolute_difference_as_percent_of_the_mean_size": 27.3, "mean_absolute_difference_in_changes_between_members_as_percent_of_their_mean_size": 22.1}, "RPBE-D3 against r²SCAN+rVV10": {"on_each_member's_sign": {"agree": 4, "disagree": 0}, "on_each_pair's_order": {"agree": 3, "disagree": 0, "too_close_to_tell": 3}, "mean_difference": 0.282, "mean_absolute_difference_as_percent_of_the_mean_size": 57.1, "mean_absolute_difference_in_changes_between_members_as_percent_of_their_mean_size": 64.0}, "HSE06-D3 against r²SCAN+rVV10": {"on_each_member's_sign": {"agree": 4, "disagree": 0}, "on_each_pair's_order": {"agree": 3, "disagree": 0, "too_close_to_tell": 3}, "mean_difference": -0.01, "mean_absolute_difference_as_percent_of_the_mean_size": 13.1, "mean_absolute_difference_in_changes_between_members_as_percent_of_their_mean_size": 48.5}, "ωB97M-V against r²SCAN+rVV10": {"on_each_member's_sign": {"agree": 4, "disagree": 0}, "on_each_pair's_order": {"agree": 3, "disagree": 0, "too_close_to_tell": 3}, "mean_difference": 0.03, "mean_absolute_difference_as_percent_of_the_mean_size": 7.1, "mean_absolute_difference_in_changes_between_members_as_percent_of_their_mean_size": 25.0}}}]}